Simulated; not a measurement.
{"series": "Thermal ALD from IrCl3 and SiH4", "what_changes": "the film or its face", "about": "These values are gathered from the members' own records, and the series may have further members that aren't given here. A pair of members is compared in the methods that have both. The methods disagree on it if two put it in opposite orders, each by more than any stated margin, and it's otherwise too close to tell if one is within that margin. Signs are counted likewise. A percentage is null where the mean size is within the margin. Agreement between methods doesn't show that they're right.", "quantities": [{"quantity": "the lowest temperature at which the film grows, limited or not, in K", "methods_and_checks": ["Our own mean-field simulations of thermal ALD on one face of the film, every 25 °C from 50 to 650 °C, with rate constants from plane-wave DFT: rev-vdW-DF2's structures and vibrations, and each functional's single points. Doses are 10 Pa of the precursor for 2 s and 100 Pa of each co-reactant for 10 s. optB88-vdW is close kin to rev-vdW-DF2, and RPBE has no dispersion, which can give a molecule a false barrier to landing. The model has only the film's own surface and buries free carbon only where a quantity says so, so it can miss the decomposition that ends a real window. It assumes that by-products never return, so that an uphill cycle can run, that a dose of Si or B limits itself, and that just one layer of a compound film can react in a cycle, and mixes freely. It also assumes that H and a co-reactant's own species don't crowd the precursor's, though in DFT's layers they do. Many windows rest on that, so a note gives rev-vdW-DF2's value with shared crowding where it differs. Each cycle has its own list of steps, whose choice can change a carbon-bearing precursor's growth hundreds of times, and decide whether there is any. A full layer can jam, since a step's products need their whole size in it, which can give a false lack of growth. Growth can be very sensitive to those sizes: making one residue 7% smaller cut one cycle's a hundredfold, and giving fragments that differ only in H their own sizes, in place of one, moved some onsets by over 200 K, in several functionals alike. Growth counts as the film's where it's near its composition, the precursor doesn't go on depositing with its residues, and no one foreign solid stays favoured, with over one atom a nm² of its foreign elements on the face, through all the doses (in unlimited growth, the precursor's) of the last cycle, or of most of the last ones where they swing. One usually is after some dose, so a real film may be impure. Growth doesn't count as self-limited where a longer dose of the precursor, or of a co-reactant with Al or Zn, was found to raise the deposit steeply, to several layers. All four functionals put every checked deposition from a halide, a carbonyl or RuO4 too far uphill, by about half of its enthalpy's mean size, so a lack of growth, or etching, may be false even where they agree. This model missed our pass mark against published processes (70% of each outcome right, and temperatures within 50 K, better than guessing their median and 75% in order). So did an earlier version, whose cases guided its changes. It ran at its own doses, on flat faces, and is fitted to no case, but wasn't built blind to any. Growth counted, self-limited or not, at any temperature that the paper tried, unless one foreign solid stayed favoured. The figures are rev-vdW-DF2's. Its new cases are too few for a pass. Of 6 processes that grew the metal, it grew it in 3, but all of those are just old cases with one more dose. In 6 that grew an oxide or a nitride, it grew no metal, but nothing else either. For 7 precursors, its temperatures of decomposition were a mean 219 K from the published ones (42% of the absolute temperature; +162 K with its sign), or 120 K (23%; +40 K) if their carbon can become graphite, against 85 K for guessing their median. Many of the published ones are only upper bounds, and one is disputed. On the old cases, which are no test of the changes, it grew the metal in 19 of the 24 that did (RPBE in 4, and rev-vdW-DF2 in 2 if every adsorbate crowds every other), and wrongly in 3 of the 11 that didn't. It was off by 78 K (16%; +58 K) in 18 lowest reported temperatures of growth, against 47 K for guessing, and by 267 K (50%; +255 K) in 8 of decomposition, or 126 K (24%; +37 K) with graphite, against 86 K. Temperatures outside 50 to 650 °C count as those ends, and without graphite 9 of the 15 precursors didn't decompose below 650 °C. Most of the processes that grew the metal burn the ligands of Ru, Rh or Ir, and none confirms the model's growth from a chloride, or of a silicide or an aluminide. The model also missed our pass mark on published processes for Co, Cu, Ni, Pt, W and four nitrides, with no silicide or aluminide among them. They were listed beforehand, but the model was then changed after runs on closely related cycles, and a few weren't calculated. In rev-vdW-DF2 it grew the metal in 13 of 15 that did (7 if every adsorbate crowds every other, and 4 in RPBE), though two of those were only a Cu precursor's own decomposition. The count stayed at 13 until more of nitrogen's steps were added, which made it 14, but that came after these results had been seen, so the gain is no test. It grew the metal in just 2 of 12 more that had been set aside as poorer tests. It grew a conducting nitride in 2 of 10 that did, and only from 450 °C. Of 28 that gave an oxide, another nitride or nothing, it wrongly grew the conductor in 11 (4 with that crowding), and nothing in 14. With O₂ or O₃ as the only co-reactant, all 12 processes of Co, Cu, Ni and W really gave oxides, but it gave the metal in 7. It was off by a mean 122 K (23% of the absolute temperature; +89 K with its sign) in 11 lowest reported temperatures of growth, most of all on the nitrides, against 79 K for guessing their median. In 11 temperatures of decomposition, many only bounds and none on Cu or Ni, it was off by 264 K (51%; +264 K), or 135 K (26%; +84 K) with graphite, against 66 K. Those figures count as 650 °C the 2 that didn't grow below that, and the 7 that didn't decompose (1 with graphite)."], "members": [{"member": "Ir(111)", "note": "With shared crowding, 548 K. The cycles already deposit from 373 K in rev-vdW-DF2 (solid Ir3Si5), 373 K in r²SCAN+rVV10 (solid Ir3Si5), 373 K in optB88-vdW (solid Ir3Si5) and 473 K in RPBE (solid Ir3Si4), and only the favouring of that solid keeps this from counting. How much of it would form wasn't calculated. At 225 °C rev-vdW-DF2 favours solid Si after SiH4, by 2.17 eV an atom. The model keeps such atoms on top, for another dose to remove, so a real film may be less pure, or that solid. In rev-vdW-DF2, if it is as volatile as IrI3, IrCl3's dose is over 10,000 times its vapour pressure at 50 to 600 °C, so it would probably just condense there. The model doesn't let it, so any growth there may be false.", "rev-vdW-DF2": 448.0, "r²SCAN+rVV10": 498.0, "optB88-vdW": 448.0, "RPBE": 573.0}, {"member": "IrSi(011)", "note": "None up to 923 K in rev-vdW-DF2, r²SCAN+rVV10 and optB88-vdW. At 225 to 250 °C in RPBE the deposit's ratio of Si to Ir is over an eighth off 1, so some or all of it is another silicide or the metal, though it counts as IrSi. Any metal from the precursor by itself grows at this compound face's rates, though it would soon cover the face, so such growth may be false. In rev-vdW-DF2, if it is as volatile as IrI3, IrCl3's dose is over 10,000 times its vapour pressure at 50 to 600 °C, so it would probably just condense there. The model doesn't let it, so any growth there may be false. In rev-vdW-DF2 at 175 to 300 °C a dose converts or removes nearly all of the main solid in the one layer within reach, so with a deeper reach it might go on. Near or below the simulated amounts of Cl*, DFT's layers rebuild the face or react, so their saturation is unsure, and a real face may go on reacting.", "RPBE": 498.0}]}, {"quantity": "the lowest temperature at which the precursor by itself goes on depositing its metal, or a carbide, nitride, oxide or phosphide of it, in K", "methods_and_checks": ["Our own mean-field simulations of thermal ALD on one face of the film, every 25 °C from 50 to 650 °C, with rate constants from plane-wave DFT: rev-vdW-DF2's structures and vibrations, and each functional's single points. Doses are 10 Pa of the precursor for 2 s and 100 Pa of each co-reactant for 10 s. optB88-vdW is close kin to rev-vdW-DF2, and RPBE has no dispersion, which can give a molecule a false barrier to landing. The model has only the film's own surface and buries free carbon only where a quantity says so, so it can miss the decomposition that ends a real window. It assumes that by-products never return, so that an uphill cycle can run, that a dose of Si or B limits itself, and that just one layer of a compound film can react in a cycle, and mixes freely. It also assumes that H and a co-reactant's own species don't crowd the precursor's, though in DFT's layers they do. Many windows rest on that, so a note gives rev-vdW-DF2's value with shared crowding where it differs. Each cycle has its own list of steps, whose choice can change a carbon-bearing precursor's growth hundreds of times, and decide whether there is any. A full layer can jam, since a step's products need their whole size in it, which can give a false lack of growth. Growth can be very sensitive to those sizes: making one residue 7% smaller cut one cycle's a hundredfold, and giving fragments that differ only in H their own sizes, in place of one, moved some onsets by over 200 K, in several functionals alike. Growth counts as the film's where it's near its composition, the precursor doesn't go on depositing with its residues, and no one foreign solid stays favoured, with over one atom a nm² of its foreign elements on the face, through all the doses (in unlimited growth, the precursor's) of the last cycle, or of most of the last ones where they swing. One usually is after some dose, so a real film may be impure. Growth doesn't count as self-limited where a longer dose of the precursor, or of a co-reactant with Al or Zn, was found to raise the deposit steeply, to several layers. All four functionals put every checked deposition from a halide, a carbonyl or RuO4 too far uphill, by about half of its enthalpy's mean size, so a lack of growth, or etching, may be false even where they agree. This model missed our pass mark against published processes (70% of each outcome right, and temperatures within 50 K, better than guessing their median and 75% in order). So did an earlier version, whose cases guided its changes. It ran at its own doses, on flat faces, and is fitted to no case, but wasn't built blind to any. Growth counted, self-limited or not, at any temperature that the paper tried, unless one foreign solid stayed favoured. The figures are rev-vdW-DF2's. Its new cases are too few for a pass. Of 6 processes that grew the metal, it grew it in 3, but all of those are just old cases with one more dose. In 6 that grew an oxide or a nitride, it grew no metal, but nothing else either. For 7 precursors, its temperatures of decomposition were a mean 219 K from the published ones (42% of the absolute temperature; +162 K with its sign), or 120 K (23%; +40 K) if their carbon can become graphite, against 85 K for guessing their median. Many of the published ones are only upper bounds, and one is disputed. On the old cases, which are no test of the changes, it grew the metal in 19 of the 24 that did (RPBE in 4, and rev-vdW-DF2 in 2 if every adsorbate crowds every other), and wrongly in 3 of the 11 that didn't. It was off by 78 K (16%; +58 K) in 18 lowest reported temperatures of growth, against 47 K for guessing, and by 267 K (50%; +255 K) in 8 of decomposition, or 126 K (24%; +37 K) with graphite, against 86 K. Temperatures outside 50 to 650 °C count as those ends, and without graphite 9 of the 15 precursors didn't decompose below 650 °C. Most of the processes that grew the metal burn the ligands of Ru, Rh or Ir, and none confirms the model's growth from a chloride, or of a silicide or an aluminide. The model also missed our pass mark on published processes for Co, Cu, Ni, Pt, W and four nitrides, with no silicide or aluminide among them. They were listed beforehand, but the model was then changed after runs on closely related cycles, and a few weren't calculated. In rev-vdW-DF2 it grew the metal in 13 of 15 that did (7 if every adsorbate crowds every other, and 4 in RPBE), though two of those were only a Cu precursor's own decomposition. The count stayed at 13 until more of nitrogen's steps were added, which made it 14, but that came after these results had been seen, so the gain is no test. It grew the metal in just 2 of 12 more that had been set aside as poorer tests. It grew a conducting nitride in 2 of 10 that did, and only from 450 °C. Of 28 that gave an oxide, another nitride or nothing, it wrongly grew the conductor in 11 (4 with that crowding), and nothing in 14. With O₂ or O₃ as the only co-reactant, all 12 processes of Co, Cu, Ni and W really gave oxides, but it gave the metal in 7. It was off by a mean 122 K (23% of the absolute temperature; +89 K with its sign) in 11 lowest reported temperatures of growth, most of all on the nitrides, against 79 K for guessing their median. In 11 temperatures of decomposition, many only bounds and none on Cu or Ni, it was off by 264 K (51%; +264 K), or 135 K (26%; +84 K) with graphite, against 66 K. Those figures count as 650 °C the 2 that didn't grow below that, and the 7 that didn't decompose (1 with graphite)."], "members": [{"member": "Ir(111)", "note": "In rev-vdW-DF2, if it is as volatile as IrI3, IrCl3's dose is over 10,000 times its vapour pressure at 50 to 600 °C, so it would probably just condense there. The model doesn't let it, so any growth there may be false.", "rev-vdW-DF2": 498.0, "r²SCAN+rVV10": 548.0, "optB88-vdW": 498.0, "RPBE": 498.0}, {"member": "IrSi(011)", "note": "Any metal from the precursor by itself grows at this compound face's rates, though it would soon cover the face, so such growth may be false. In rev-vdW-DF2, if it is as volatile as IrI3, IrCl3's dose is over 10,000 times its vapour pressure at 50 to 600 °C, so it would probably just condense there. The model doesn't let it, so any growth there may be false. Near or below the simulated amounts of Cl*, DFT's layers rebuild the face or react, so their saturation is unsure, and a real face may go on reacting.", "rev-vdW-DF2": 448.0, "r²SCAN+rVV10": 473.0, "optB88-vdW": 473.0, "RPBE": 373.0}], "agreement": {"margin": 25.0, "all methods but RPBE": {"on_each_member's_sign": {"agree": 2, "disagree": 0}, "on_each_pair's_order": {"agree": 0, "disagree": 0, "too_close_to_tell": 1}}, "all methods": {"on_each_member's_sign": {"agree": 2, "disagree": 0}, "on_each_pair's_order": {"agree": 0, "disagree": 0, "too_close_to_tell": 1}}, "r²SCAN+rVV10 against rev-vdW-DF2": {"on_each_member's_sign": {"agree": 2, "disagree": 0}, "on_each_pair's_order": {"agree": 1, "disagree": 0}, "mean_difference": 37.5, "mean_absolute_difference_as_percent_of_the_mean_size": 7.9, "mean_absolute_difference_in_changes_between_members_as_percent_of_their_mean_size": 50.0}, "optB88-vdW against rev-vdW-DF2": {"on_each_member's_sign": {"agree": 2, "disagree": 0}, "on_each_pair's_order": {"agree": 0, "disagree": 0, "too_close_to_tell": 1}, "mean_difference": 12.5, "mean_absolute_difference_as_percent_of_the_mean_size": 2.6, "mean_absolute_difference_in_changes_between_members_as_percent_of_their_mean_size": 50.0}, "RPBE against rev-vdW-DF2": {"on_each_member's_sign": {"agree": 2, "disagree": 0}, "on_each_pair's_order": {"agree": 1, "disagree": 0}, "mean_difference": -37.5, "mean_absolute_difference_as_percent_of_the_mean_size": 7.9, "mean_absolute_difference_in_changes_between_members_as_percent_of_their_mean_size": 150.0}}}, {"quantity": "the width of the film's window of self-limited growth up to 400 °C, in K (25 for each temperature in it)", "methods_and_checks": ["Our own mean-field simulations of thermal ALD on one face of the film, every 25 °C from 50 to 650 °C, with rate constants from plane-wave DFT: rev-vdW-DF2's structures and vibrations, and each functional's single points. Doses are 10 Pa of the precursor for 2 s and 100 Pa of each co-reactant for 10 s. optB88-vdW is close kin to rev-vdW-DF2, and RPBE has no dispersion, which can give a molecule a false barrier to landing. The model has only the film's own surface and buries free carbon only where a quantity says so, so it can miss the decomposition that ends a real window. It assumes that by-products never return, so that an uphill cycle can run, that a dose of Si or B limits itself, and that just one layer of a compound film can react in a cycle, and mixes freely. It also assumes that H and a co-reactant's own species don't crowd the precursor's, though in DFT's layers they do. Many windows rest on that, so a note gives rev-vdW-DF2's value with shared crowding where it differs. Each cycle has its own list of steps, whose choice can change a carbon-bearing precursor's growth hundreds of times, and decide whether there is any. A full layer can jam, since a step's products need their whole size in it, which can give a false lack of growth. Growth can be very sensitive to those sizes: making one residue 7% smaller cut one cycle's a hundredfold, and giving fragments that differ only in H their own sizes, in place of one, moved some onsets by over 200 K, in several functionals alike. Growth counts as the film's where it's near its composition, the precursor doesn't go on depositing with its residues, and no one foreign solid stays favoured, with over one atom a nm² of its foreign elements on the face, through all the doses (in unlimited growth, the precursor's) of the last cycle, or of most of the last ones where they swing. One usually is after some dose, so a real film may be impure. Growth doesn't count as self-limited where a longer dose of the precursor, or of a co-reactant with Al or Zn, was found to raise the deposit steeply, to several layers. All four functionals put every checked deposition from a halide, a carbonyl or RuO4 too far uphill, by about half of its enthalpy's mean size, so a lack of growth, or etching, may be false even where they agree. This model missed our pass mark against published processes (70% of each outcome right, and temperatures within 50 K, better than guessing their median and 75% in order). So did an earlier version, whose cases guided its changes. It ran at its own doses, on flat faces, and is fitted to no case, but wasn't built blind to any. Growth counted, self-limited or not, at any temperature that the paper tried, unless one foreign solid stayed favoured. The figures are rev-vdW-DF2's. Its new cases are too few for a pass. Of 6 processes that grew the metal, it grew it in 3, but all of those are just old cases with one more dose. In 6 that grew an oxide or a nitride, it grew no metal, but nothing else either. For 7 precursors, its temperatures of decomposition were a mean 219 K from the published ones (42% of the absolute temperature; +162 K with its sign), or 120 K (23%; +40 K) if their carbon can become graphite, against 85 K for guessing their median. Many of the published ones are only upper bounds, and one is disputed. On the old cases, which are no test of the changes, it grew the metal in 19 of the 24 that did (RPBE in 4, and rev-vdW-DF2 in 2 if every adsorbate crowds every other), and wrongly in 3 of the 11 that didn't. It was off by 78 K (16%; +58 K) in 18 lowest reported temperatures of growth, against 47 K for guessing, and by 267 K (50%; +255 K) in 8 of decomposition, or 126 K (24%; +37 K) with graphite, against 86 K. Temperatures outside 50 to 650 °C count as those ends, and without graphite 9 of the 15 precursors didn't decompose below 650 °C. Most of the processes that grew the metal burn the ligands of Ru, Rh or Ir, and none confirms the model's growth from a chloride, or of a silicide or an aluminide. The model also missed our pass mark on published processes for Co, Cu, Ni, Pt, W and four nitrides, with no silicide or aluminide among them. They were listed beforehand, but the model was then changed after runs on closely related cycles, and a few weren't calculated. In rev-vdW-DF2 it grew the metal in 13 of 15 that did (7 if every adsorbate crowds every other, and 4 in RPBE), though two of those were only a Cu precursor's own decomposition. The count stayed at 13 until more of nitrogen's steps were added, which made it 14, but that came after these results had been seen, so the gain is no test. It grew the metal in just 2 of 12 more that had been set aside as poorer tests. It grew a conducting nitride in 2 of 10 that did, and only from 450 °C. Of 28 that gave an oxide, another nitride or nothing, it wrongly grew the conductor in 11 (4 with that crowding), and nothing in 14. With O₂ or O₃ as the only co-reactant, all 12 processes of Co, Cu, Ni and W really gave oxides, but it gave the metal in 7. It was off by a mean 122 K (23% of the absolute temperature; +89 K with its sign) in 11 lowest reported temperatures of growth, most of all on the nitrides, against 79 K for guessing their median. In 11 temperatures of decomposition, many only bounds and none on Cu or Ni, it was off by 264 K (51%; +264 K), or 135 K (26%; +84 K) with graphite, against 66 K. Those figures count as 650 °C the 2 that didn't grow below that, and the 7 that didn't decompose (1 with graphite)."], "members": [{"member": "Ir(111)", "note": "With shared crowding, 0 K. At 225 °C rev-vdW-DF2 favours solid Si after SiH4, by 2.17 eV an atom. The model keeps such atoms on top, for another dose to remove, so a real film may be less pure, or that solid. In rev-vdW-DF2, if it is as volatile as IrI3, IrCl3's dose is over 10,000 times its vapour pressure at 50 to 600 °C, so it would probably just condense there. The model doesn't let it, so any growth there may be false.", "rev-vdW-DF2": 100.0, "optB88-vdW": 100.0, "RPBE": 0.0}, {"member": "IrSi(011)", "note": "At 225 to 250 °C in RPBE the deposit's ratio of Si to Ir is over an eighth off 1, so some or all of it is another silicide or the metal, though it counts as IrSi. Any metal from the precursor by itself grows at this compound face's rates, though it would soon cover the face, so such growth may be false. In rev-vdW-DF2, if it is as volatile as IrI3, IrCl3's dose is over 10,000 times its vapour pressure at 50 to 600 °C, so it would probably just condense there. The model doesn't let it, so any growth there may be false. In rev-vdW-DF2 at 175 to 300 °C a dose converts or removes nearly all of the main solid in the one layer within reach, so with a deeper reach it might go on. Near or below the simulated amounts of Cl*, DFT's layers rebuild the face or react, so their saturation is unsure, and a real face may go on reacting.", "rev-vdW-DF2": 0.0, "r²SCAN+rVV10": 0.0, "optB88-vdW": 0.0, "RPBE": 0.0}]}]}